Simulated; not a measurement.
{"formula": "LiLuF4", "space_group": "I4_1/a", "property": "relaxed structure and ground state", "method": {"name": "LDA", "program": "dft", "in_general": "The crystal is relaxed with density functional theory in a plane-wave PAW code, using LDA, the local density approximation, with spin. DFT starts from a learned potential's guess (PET-MAD or PET-OMat) where that lies near the starting structure, and from the starting structure too where the guess goes far. A few collinear magnetic orders are tried wherever a moment survives, and the relaxation keeps the starting symmetry unless such an order lowers it. All this is at 0 K, for perfectly ordered crystals, without zero-point energy, spin–orbit coupling, a Hubbard U or long-range dispersion forces.", "caveats": ["Its PAW files were made for PBE, and in tests two programs' LDA formation energies typically differed by 0.01 eV per atom, and by 0.02 in oxides."]}, "values": {"volume_Å3_per_atom": 10.85, "density_g_per_cm3": 6.58, "formation_energy_eV_per_atom": -3.955, "band_gap_eV": 7.28, "least_direct_gap_eV": 7.32, "magnetic_order": "none"}, "structure": {"origin_choice": 2, "cell": {"a": 5.021, "c": 10.329}, "sites": [["Li", "4a", 0, 0.25, 0.125], ["Lu", "4b", 0, 0.25, 0.625], ["F", "16f", 0.1655, 0.0317, 0.7941]], "relaxed_in": "LDA", "starting_structure": "a guess, made by putting other elements into another crystal's structure, and relaxing or resizing it with learned potentials", "before_relaxation": {"space_group": "I4_1/a", "origin_choice": 2, "cell": {"a": 5.132, "c": 10.507}, "sites": [["Li", "4a", 0, 0.25, 0.125], ["Lu", "4b", 0, 0.25, 0.625], ["F", "16f", 0.1673, 0.0328, 0.7937]]}}, "notes_on_the_results": {"notes": ["Relaxed LiLuF₄: space group I4_1/a, 12 atoms in the primitive cell, 10.85 Å³ per atom, 6.58 g/cm³", "Neighbours: Li has 4 F at 1.84 Å [LiF₄ tetrahedron, angles 102 to 126°]. Lu has 8 F (4 at 2.17 and 4 at 2.22 Å) [LuF₈ triangular dodecahedron]. F has 1 Li at 1.84 Å and 2 Lu at 2.17 and 2.22 Å. The shortest Li–Lu distance is 3.55 Å, Li–Li 3.60 Å and Lu–Lu 3.60 Å.", "Formation energy: −3.955 eV per atom, from bcc Li (space group Im-3m), hcp Lu (space group P6_3/mmc) and F₂ molecules.", "Magnetism: no moments survive from a start with parallel spins.", "Band gap (LDA): 7.28 eV, indirect, from a point near k = (0.54, 0.19, 0) to Γ. The least direct gap is 7.32 eV, at Γ. Here k is in the reciprocal axes of the conventional cell."]}, "run_times": {"this_calculation": ["The learned potential PET-MAD, first guess at the structure, which DFT may not use (12 atoms): 15 s on 4 vCPUs (Intel Xeon).", "LDA single point, 2 runs (12 atoms): 15 s (75 k-points, spin-polarised) and 18 s (288 k-points) on 4 vCPUs (Intel Xeon).", "LDA relaxation (12 atoms, 75 k-points, 5 steps): 17 s on 4 vCPUs (Intel Xeon).", "LDA single point with band energies, 2 runs (12 atoms, 75 k-points): 4 s (bands at 28 k-points) and 17 s (bands at 81 k-points) on 4 vCPUs.", "Together these used 5.7 vCPU-minutes."]}}